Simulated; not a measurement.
{"series": "The ideal strength of fcc Ir in tension along [1 1 1], by pressure", "what_changes": "the hydrostatic pressure", "about": "These values are gathered from the members' own records, and the series may have further members that aren't given here. A pair of members is compared in the methods that have both. The methods disagree on it if two put it in opposite orders, each by more than any stated margin, and it's otherwise too close to tell if one is within that margin. Signs are counted likewise. A percentage is null where the mean size is within the margin. Agreement between methods doesn't show that they're right.", "quantities": [{"quantity": "the peak stress, in GPa", "methods_and_checks": [{"for": ["-2 GPa", "4 GPa", "8 GPa"], "about": "The ideal strength is the first peak of the true stress against the engineering strain, along a path that keeps the cell's periodicity and the symmetry that the load leaves. It is an upper bound for a crystal with no defects, and real ones usually fail far below it. Each functional followed its own path in VASP 6.6.1 (a patched build). Values of this sort haven't been checked against measurements."}, {"for": ["0 GPa"], "about": "The ideal strength is the first peak of the true stress against the engineering strain, along a path that keeps the cell's periodicity and the symmetry that the load leaves. It is an upper bound for a crystal with no defects, and real ones usually fail far below it. Each functional followed its own path in VASP 6.6.1 (a patched build). On the cases calculated so far, the main method missed its check against published measurements, most of them taken from abstracts or at second hand: the limit in tension should be at least the strength of the best whiskers, nanowires and sheets, and was 2.4 times that at the median of 31 axes. But it was over 10% below in 5, mostly fcc metals along [1 1 0], whose measurements are themselves doubtful. Over all, the order was right in 84% of the pairs whose measurements differ by over 30%."}], "members": [{"member": "-2 GPa", "note": "In r²SCAN the path becomes unstable at about 7.4% strain and 35.9 GPa, which is 74% of its highest stress, by a soft phonon at q = (0, 0.5, -0.5). Beyond that the crystal would leave this path. It may fail there, or turn into a less symmetric form that carries more, which wasn't followed.", "r2SCAN": 48.6, "PBEsol": 50.4, "RPBE": 42.3}, {"member": "0 GPa", "note": "In r²SCAN the path becomes unstable at about 7.5% strain and 37.2 GPa, which is 74% of its highest stress, by a soft phonon at q = (0, 0.5, -0.5). Beyond that the crystal would leave this path. It may fail there, or turn into a less symmetric form that carries more, which wasn't followed.", "r2SCAN": 50.3, "PBEsol": 52.1, "RPBE": 43.9}, {"member": "4 GPa", "note": "In r²SCAN the path becomes unstable at about 7.7% strain and 39.8 GPa, which is 74% of its highest stress, by a soft phonon at q = (0, 0.5, -0.5). Beyond that the crystal would leave this path. It may fail there, or turn into a less symmetric form that carries more, which wasn't followed.", "r2SCAN": 53.6, "PBEsol": 55.3, "RPBE": 47.2}, {"member": "8 GPa", "note": "In r²SCAN the path becomes unstable at about 7.9% strain and 42.3 GPa, which is 75% of its highest stress, by a soft phonon at q = (0, 0.5, -0.5). Beyond that the crystal would leave this path. It may fail there, or turn into a less symmetric form that carries more, which wasn't followed.", "r2SCAN": 56.8, "PBEsol": 58.5, "RPBE": 50.4}], "agreement": {"margin": 0.2, "all methods": {"on_each_member's_sign": {"agree": 4, "disagree": 0}, "on_each_pair's_order": {"agree": 6, "disagree": 0}}, "PBEsol against r2SCAN": {"on_each_member's_sign": {"agree": 4, "disagree": 0}, "on_each_pair's_order": {"agree": 6, "disagree": 0}, "mean_difference": 1.75, "mean_absolute_difference_as_percent_of_the_mean_size": 3.3, "mean_absolute_difference_in_changes_between_members_as_percent_of_their_mean_size": 1.4}, "RPBE against r2SCAN": {"on_each_member's_sign": {"agree": 4, "disagree": 0}, "on_each_pair's_order": {"agree": 6, "disagree": 0}, "mean_difference": -6.38, "mean_absolute_difference_as_percent_of_the_mean_size": 12.2, "mean_absolute_difference_in_changes_between_members_as_percent_of_their_mean_size": 1.1}}}, {"quantity": "the strain at the peak, in per cent", "methods_and_checks": [{"for": ["-2 GPa", "4 GPa", "8 GPa"], "about": "The ideal strength is the first peak of the true stress against the engineering strain, along a path that keeps the cell's periodicity and the symmetry that the load leaves. It is an upper bound for a crystal with no defects, and real ones usually fail far below it. Each functional followed its own path in VASP 6.6.1 (a patched build). Values of this sort haven't been checked against measurements."}, {"for": ["0 GPa"], "about": "The ideal strength is the first peak of the true stress against the engineering strain, along a path that keeps the cell's periodicity and the symmetry that the load leaves. It is an upper bound for a crystal with no defects, and real ones usually fail far below it. Each functional followed its own path in VASP 6.6.1 (a patched build). On the cases calculated so far, the main method missed its check against published measurements, most of them taken from abstracts or at second hand: the limit in tension should be at least the strength of the best whiskers, nanowires and sheets, and was 2.4 times that at the median of 31 axes. But it was over 10% below in 5, mostly fcc metals along [1 1 0], whose measurements are themselves doubtful. Over all, the order was right in 84% of the pairs whose measurements differ by over 30%."}], "members": [{"member": "-2 GPa", "note": "In r²SCAN the path becomes unstable at about 7.4% strain and 35.9 GPa, which is 74% of its highest stress, by a soft phonon at q = (0, 0.5, -0.5). Beyond that the crystal would leave this path. It may fail there, or turn into a less symmetric form that carries more, which wasn't followed.", "r2SCAN": 17.5, "PBEsol": 17.5, "RPBE": 17.5}, {"member": "0 GPa", "note": "In r²SCAN the path becomes unstable at about 7.5% strain and 37.2 GPa, which is 74% of its highest stress, by a soft phonon at q = (0, 0.5, -0.5). Beyond that the crystal would leave this path. It may fail there, or turn into a less symmetric form that carries more, which wasn't followed.", "r2SCAN": 17.5, "PBEsol": 17.5, "RPBE": 17.5}, {"member": "4 GPa", "note": "In r²SCAN the path becomes unstable at about 7.7% strain and 39.8 GPa, which is 74% of its highest stress, by a soft phonon at q = (0, 0.5, -0.5). Beyond that the crystal would leave this path. It may fail there, or turn into a less symmetric form that carries more, which wasn't followed.", "r2SCAN": 17.5, "PBEsol": 17.5, "RPBE": 17.5}, {"member": "8 GPa", "note": "In r²SCAN the path becomes unstable at about 7.9% strain and 42.3 GPa, which is 75% of its highest stress, by a soft phonon at q = (0, 0.5, -0.5). Beyond that the crystal would leave this path. It may fail there, or turn into a less symmetric form that carries more, which wasn't followed.", "r2SCAN": 17.5, "PBEsol": 17.5, "RPBE": 17.5}], "agreement": {"margin": 2.0, "all methods": {"on_each_member's_sign": {"agree": 4, "disagree": 0}, "on_each_pair's_order": {"agree": 0, "disagree": 0, "too_close_to_tell": 6}}, "PBEsol against r2SCAN": {"on_each_member's_sign": {"agree": 4, "disagree": 0}, "on_each_pair's_order": {"agree": 0, "disagree": 0, "too_close_to_tell": 6}, "mean_difference": 0.0, "mean_absolute_difference_as_percent_of_the_mean_size": 0.0, "mean_absolute_difference_in_changes_between_members_as_percent_of_their_mean_size": null}, "RPBE against r2SCAN": {"on_each_member's_sign": {"agree": 4, "disagree": 0}, "on_each_pair's_order": {"agree": 0, "disagree": 0, "too_close_to_tell": 6}, "mean_difference": 0.0, "mean_absolute_difference_as_percent_of_the_mean_size": 0.0, "mean_absolute_difference_in_changes_between_members_as_percent_of_their_mean_size": null}}}]}